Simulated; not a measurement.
{"series": "Ordered monolayers: R = butyl; bare Ag(111); 3.97 molecules per nm²", "what_changes": "the head", "about": "These values are gathered from the members' own records, and the series may have further members that aren't given here. A pair of members is compared in the methods that have both. The methods disagree on it if two put it in opposite orders, each by more than any stated margin, and it's otherwise too close to tell if one is within that margin. Signs are counted likewise. A percentage is null where the mean size is within the margin. Agreement between methods doesn't show that they're right.", "quantities": [{"quantity": "the energy of the equation, per molecule, in eV", "methods_and_checks": ["Plane-wave PAW DFT in VASP 6.6.1, at 0 K with no vibrations. rev-vdW-DF2 relaxed the structures, and r²SCAN+rVV10, optB88-vdW and BEEF-vdW are single points on those. These calculations missed our marks against measured monolayers, as their changes of work function are off by 69 to 87%, mostly too negative, and their energies are unchecked. A second, harder search of 55 random layers found a packing over 0.1 eV lower for 3 of them, by up to 0.3 eV (16%). It moved their changes of work function, which depend strongly on the packing, by about 0.14 eV (12%) on average, and by up to 1.6 eV."], "members": [{"member": "R–COOH → RCOO* + ½ H₂", "rev-vdW-DF2": -0.56, "r²SCAN+rVV10": -0.76, "optB88-vdW": -0.81, "BEEF-vdW": -0.34}, {"member": "R–C≡CH → RCC* + ½ H₂", "rev-vdW-DF2": -0.36, "r²SCAN+rVV10": -0.53, "optB88-vdW": -0.48, "BEEF-vdW": 0.07}, {"member": "R–NH₂ → RNH₂*", "note": "Not every molecule has a bond to the face, going by distances.", "rev-vdW-DF2": -0.82, "r²SCAN+rVV10": -0.91, "optB88-vdW": -0.98, "BEEF-vdW": -0.53}, {"member": "R–OH → RO* + ½ H₂", "rev-vdW-DF2": -0.02, "r²SCAN+rVV10": -0.18, "optB88-vdW": -0.21, "BEEF-vdW": 0.28}, {"member": "R–PO(OH)₂ → RPO₃* + H₂", "note": "This layer is overcrowded: in rev-vdW-DF2 that of 3.47 per nm², at -0.16 eV a molecule, is lower even per area.", "rev-vdW-DF2": 0.04, "r²SCAN+rVV10": -0.31, "optB88-vdW": -0.27, "BEEF-vdW": 0.42}, {"member": "R–PO(OH)₂ → RPO₃H* + ½ H₂", "rev-vdW-DF2": -1.39, "r²SCAN+rVV10": -1.67, "optB88-vdW": -1.66, "BEEF-vdW": -1.01}, {"member": "R–SH → RS* + ½ H₂", "rev-vdW-DF2": -0.98, "r²SCAN+rVV10": -1.12, "optB88-vdW": -1.11, "BEEF-vdW": -0.59}, {"member": "R–SO₃H → RSO₃* + ½ H₂", "rev-vdW-DF2": -1.09, "r²SCAN+rVV10": -1.39, "optB88-vdW": -1.38, "BEEF-vdW": -0.82}], "agreement": {"margin": 0.1, "all methods": {"on_each_member's_sign": {"agree": 5, "disagree": 2, "too_close_to_tell": 1}, "on_each_pair's_order": {"agree": 26, "disagree": 1, "too_close_to_tell": 1}}, "r²SCAN+rVV10 against rev-vdW-DF2": {"on_each_member's_sign": {"agree": 6, "disagree": 0, "too_close_to_tell": 2}, "on_each_pair's_order": {"agree": 27, "disagree": 0, "too_close_to_tell": 1}, "mean_difference": -0.211, "mean_absolute_difference_as_percent_of_the_mean_size": 32.1, "mean_absolute_difference_in_changes_between_members_as_percent_of_their_mean_size": 17.2}, "optB88-vdW against rev-vdW-DF2": {"on_each_member's_sign": {"agree": 6, "disagree": 0, "too_close_to_tell": 2}, "on_each_pair's_order": {"agree": 27, "disagree": 0, "too_close_to_tell": 1}, "mean_difference": -0.215, "mean_absolute_difference_as_percent_of_the_mean_size": 32.7, "mean_absolute_difference_in_changes_between_members_as_percent_of_their_mean_size": 14.4}, "BEEF-vdW against rev-vdW-DF2": {"on_each_member's_sign": {"agree": 5, "disagree": 0, "too_close_to_tell": 3}, "on_each_pair's_order": {"agree": 26, "disagree": 0, "too_close_to_tell": 2}, "mean_difference": 0.333, "mean_absolute_difference_as_percent_of_the_mean_size": 50.6, "mean_absolute_difference_in_changes_between_members_as_percent_of_their_mean_size": 13.8}}}, {"quantity": "the change of work function, in eV", "methods_and_checks": ["Plane-wave PAW DFT in VASP 6.6.1, at 0 K with no vibrations. rev-vdW-DF2 relaxed the structures, and r²SCAN+rVV10, optB88-vdW and BEEF-vdW are single points on those. These calculations missed our marks against measured monolayers, as their changes of work function are off by 69 to 87%, mostly too negative, and their energies are unchecked. A second, harder search of 55 random layers found a packing over 0.1 eV lower for 3 of them, by up to 0.3 eV (16%). It moved their changes of work function, which depend strongly on the packing, by about 0.14 eV (12%) on average, and by up to 1.6 eV."], "members": [{"member": "R–COOH → RCOO* + ½ H₂", "rev-vdW-DF2": -0.26, "r²SCAN+rVV10": -0.18, "optB88-vdW": -0.24, "BEEF-vdW": -0.04}, {"member": "R–C≡CH → RCC* + ½ H₂", "rev-vdW-DF2": -1.47, "r²SCAN+rVV10": -1.47, "optB88-vdW": -1.46, "BEEF-vdW": -1.29}, {"member": "R–NH₂ → RNH₂*", "note": "Not every molecule has a bond to the face, going by distances.", "rev-vdW-DF2": -1.57, "r²SCAN+rVV10": -1.56, "optB88-vdW": -1.56, "BEEF-vdW": -1.47}, {"member": "R–OH → RO* + ½ H₂", "rev-vdW-DF2": -0.78, "r²SCAN+rVV10": -0.71, "optB88-vdW": -0.71, "BEEF-vdW": -0.58}, {"member": "R–PO(OH)₂ → RPO₃* + H₂", "note": "This layer is overcrowded: in rev-vdW-DF2 that of 3.47 per nm², at -0.16 eV a molecule, is lower even per area.", "rev-vdW-DF2": 0.52, "r²SCAN+rVV10": 0.75, "optB88-vdW": 0.57, "BEEF-vdW": 0.83}, {"member": "R–PO(OH)₂ → RPO₃H* + ½ H₂", "rev-vdW-DF2": -0.6, "r²SCAN+rVV10": -0.54, "optB88-vdW": -0.57, "BEEF-vdW": -0.39}, {"member": "R–SH → RS* + ½ H₂", "rev-vdW-DF2": -0.6, "r²SCAN+rVV10": -0.5, "optB88-vdW": -0.54, "BEEF-vdW": -0.37}, {"member": "R–SO₃H → RSO₃* + ½ H₂", "rev-vdW-DF2": -0.01, "r²SCAN+rVV10": 0.06, "optB88-vdW": 0.07, "BEEF-vdW": 0.21}], "agreement": {"margin": 0.3, "all methods": {"on_each_member's_sign": {"agree": 6, "disagree": 0, "too_close_to_tell": 2}, "on_each_pair's_order": {"agree": 22, "disagree": 0, "too_close_to_tell": 6}}, "r²SCAN+rVV10 against rev-vdW-DF2": {"on_each_member's_sign": {"agree": 6, "disagree": 0, "too_close_to_tell": 2}, "on_each_pair's_order": {"agree": 23, "disagree": 0, "too_close_to_tell": 5}, "mean_difference": 0.0775, "mean_absolute_difference_as_percent_of_the_mean_size": 10.7, "mean_absolute_difference_in_changes_between_members_as_percent_of_their_mean_size": 9.0}, "optB88-vdW against rev-vdW-DF2": {"on_each_member's_sign": {"agree": 6, "disagree": 0, "too_close_to_tell": 2}, "on_each_pair's_order": {"agree": 22, "disagree": 0, "too_close_to_tell": 6}, "mean_difference": 0.0413, "mean_absolute_difference_as_percent_of_the_mean_size": 5.7, "mean_absolute_difference_in_changes_between_members_as_percent_of_their_mean_size": 4.0}, "BEEF-vdW against rev-vdW-DF2": {"on_each_member's_sign": {"agree": 6, "disagree": 0, "too_close_to_tell": 2}, "on_each_pair's_order": {"agree": 23, "disagree": 0, "too_close_to_tell": 5}, "mean_difference": 0.209, "mean_absolute_difference_as_percent_of_the_mean_size": 28.7, "mean_absolute_difference_in_changes_between_members_as_percent_of_their_mean_size": 7.6}}}]}